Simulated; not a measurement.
{"material": "Pa-3 MgTe₂(100) on P6₃mc CdS(11-20)", "family": "junctions of semiconductors and insulators", "design": {"substrate": "CdS", "film": "MgTe2", "fit": 1}, "method": "One abrupt interface between two stoichiometric slabs in vacuum, at 0 K, with the film strained to the substrate. Indices are on the axes of each space group's standard setting. Each crystal was relaxed beforehand in r²SCAN+rVV10 in VASP. The learned potential PET-MAD ranked its faces and endings, and with D3 chose the arrangement, and but for magnetic metals and some other magnets set the film's thinning and inner displacements and each slab's far face, which DFT holds as they are. r²SCAN+rVV10 in our DFT code (PAW, 480 eV, dipole correction) relaxed up to 6 Å on each side of the interface, and the same atoms of each slab alone, for up to three pairs of endings. The values are those of the pair with the highest work of separation less the cost of its two cuts, which is the potential's less what the bare slabs gain in DFT. Band edges are those of the unstrained bulk crystals in HSE06, plus any spin–orbit shift from r²SCAN in VASP, lined up by the atoms' potentials in each slab's middle, and followed to the interface along any field there.", "check_against_measurements": {"summary": "The valence offsets were compared with published measurements on 103 pairs, whatever face was measured, and the conduction offsets on 40, many of them derived from measured gaps. They were 0.91 and 0.93 eV off (root mean square). Half of the valence offsets were within 0.38 eV, but 19 missed by over 1 eV, and the worst by 3.9 eV. Sorted afterwards, those with a face that is said to be made neutral by a partly filled plane, or with a warning of a field, did no better than predicting no change, and those with a gap of over 6 eV were about 1.2 eV off. The work and the dipole are unchecked. About a fifth of the library was added after this comparison: most of its magnets, ordered alloys and semimetals, every crystal of over 24 atoms, and those with Pr, Nd or a noble gas.", "properties": {"valence offset": {"bar": "missed, with a mean error in a change of 0.92 eV, against a bar of 0.35 and 1.76 for predicting no change", "least_change_taken_as_resolved": "0.95 eV"}, "conduction offset": {"bar": "missed, with a mean error in a change of 0.70 eV, against a bar of 0.35 and 1.42 for predicting no change", "least_change_taken_as_resolved": "0.95 eV"}}}, "warnings": ["Nothing tests how far the two crystals would react in time, or whether this interface could be grown. Other faces, endings or oxygen contents can give very different values."], "substrate": {"formula": "CdS", "space_group": "P6_3mc", "lattice_lengths_A": [4.149, 4.149, 6.761], "face": "(11-20)", "cells_in_the_ending": 1, "outer_planes_before_relaxing": "Cd₂S₂, Cd₂S₂ at 2.1 Å", "on_the_relaxed_bare_face": "each element's outermost atom lies at a depth of 0.0 Å for S and 0.6 Å for Cd", "hse06_gap_eV": 2.19, "r2scan_rvv10_gap_without_spin_orbit_coupling_eV": 1.59, "spin_orbit_coupling_included": true, "bare_ionisation_energy_eV": 6.67, "bare_electron_affinity_eV": 4.48}, "film": {"formula": "MgTe2", "space_group": "Pa-3", "lattice_lengths_A": [7.043, 7.043, 7.043], "face": "(100)", "cells_in_the_ending": 1, "outer_planes_before_relaxing": "Te₂, Mg₂ at 0.8 Å, Te₂ at 1.6 Å", "on_the_relaxed_bare_face": "each element's outermost atom lies at a depth of 0.0 Å for Te and 1.1 Å for Mg", "note": "The lattice lengths are the unstrained crystal's, and the bare levels the strained film's.", "hse06_gap_eV": 1.74, "r2scan_rvv10_gap_without_spin_orbit_coupling_eV": 1.33, "spin_orbit_coupling_included": true, "bare_ionisation_energy_eV": 5.5, "bare_electron_affinity_eV": 3.76}, "fit": "1 cell of MgTe₂(100) on 1 of CdS(11-20), with [001] along [0001], in 48.6 Å² and 78 atoms; the film is strained by +2.0% and −4.0% in the plane and +0.9% along its normal", "values": {"valence_offset_eV": 1.05, "conduction_offset_eV": 0.6, "work_of_separation_J_per_m2": 0.94, "shortest_distance_across_A": 2.57, "interface_dipole_eV": -0.12, "alignment": "staggered (type II), with the lower conduction edge in CdS and the higher valence edge in MgTe₂"}, "standard_errors": {}, "definitions": {"valence_offset_eV": "The film's valence edge less the substrate's.", "conduction_offset_eV": "The film's conduction edge less the substrate's.", "work_of_separation_J_per_m2": "The energy to part the interface into two relaxed slabs, with the film still strained.", "shortest_distance_across_A": "The shortest distance between an atom of the substrate and one of the film.", "interface_dipole_eV": "How far joining raises the film's levels against the substrate's, from where a common vacuum level puts them."}, "search": ["the learned potential PET-MAD, with D3's dispersion, relaxed 32 placings, and has a work of separation of 0.94 J/m² for this one", "CdS ends, before relaxing and in one cell of its face, in Cd₂S₂, Cd₂S₂ at 2.1 Å", "MgTe₂ ends, before relaxing and in one cell of its face, in Te₂, Mg₂ at 0.8 Å, Te₂ at 1.6 Å"], "other_endings": [], "bonding": "shortest distance across 2.57 Å (Mg–S, the film's atom first); contacts within 1.17 times their covalent radii and 0.7 Å of both atoms' shortest: Mg–S 4.1 per nm² at 2.57 Å, Te–Cd 4.1 per nm² at 2.85 Å", "structure": {"cell_A": [[6.761, 0.0, 0.0], [0.0, 7.187, 0.0], [0.0, 0.0, 56.0]], "symbols": "Cd Cd S S Cd Cd S S Cd Cd S S Cd Cd S S Cd Cd S S Cd Cd S S Cd Cd S S Cd Cd S S Cd Cd S S Te Te Mg Mg Te Te Te Te Mg Mg Te Te Te Te Mg Mg Te Te Te Te Mg Mg Te Te Te Te Mg Mg Te Te Te Te Mg Mg Te Te Te Te Mg Mg Te Te", "substrate_atoms": 36, "positions_from_the_learned_potential_A": [[6.43, 4.38, 7.82], [3.05, 2.8, 7.82], [4.12, 4.92, 7.21], [0.74, 2.27, 7.2], [6.75, 1.17, 9.33], [3.37, 6.02, 9.33], [4.19, 1.24, 9.43], [0.81, 5.95, 9.43], [6.74, 4.77, 11.52], [3.36, 2.42, 11.52], [4.19, 4.81, 11.45], [0.81, 2.37, 11.45], [0.0, 1.2, 13.54], [3.38, 5.99, 13.54], [4.22, 1.2, 13.54], [0.84, 5.99, 13.54], [0.0, 4.79, 15.62], [3.38, 2.4, 15.62], [4.22, 4.79, 15.62], [0.84, 2.4, 15.62], [0.0, 1.2, 17.69], [3.38, 5.99, 17.69], [4.22, 1.2, 17.69], [0.84, 5.99, 17.69], [6.73, 4.77, 19.71], [3.35, 2.41, 19.71], [4.19, 4.8, 19.8], [0.81, 2.39, 19.8], [6.75, 1.22, 21.9], [3.37, 5.98, 21.89], [4.21, 1.18, 21.76], [0.83, 6.02, 21.76], [6.69, 4.75, 23.72], [3.31, 2.45, 23.71], [4.17, 4.81, 24.01], [0.79, 2.39, 24.01], [6.1, 4.59, 48.79], [2.72, 2.63, 48.8], [0.19, 1.98, 47.69], [3.57, 5.23, 47.69], [0.93, 6.23, 47.22], [4.3, 0.98, 47.22], [4.4, 4.55, 45.08], [1.02, 2.67, 45.08], [3.63, 1.76, 44.4], [0.25, 5.46, 44.4], [2.85, 6.23, 43.54], [6.23, 0.99, 43.54], [6.23, 4.58, 41.6], [2.85, 2.63, 41.6], [0.23, 1.81, 40.8], [3.61, 5.4, 40.8], [1.0, 6.23, 39.99], [4.37, 0.99, 39.99], [4.37, 4.58, 38.05], [1.0, 2.63, 38.05], [3.61, 1.81, 37.24], [0.24, 5.4, 37.24], [2.85, 6.23, 36.44], [6.23, 0.99, 36.44], [6.23, 4.58, 34.5], [2.85, 2.63, 34.5], [0.23, 1.81, 33.7], [3.61, 5.4, 33.69], [1.0, 6.23, 32.88], [4.37, 0.99, 32.88], [4.37, 4.58, 30.95], [1.0, 2.63, 30.95], [3.62, 1.78, 30.16], [0.24, 5.43, 30.16], [2.86, 6.2, 29.31], [6.24, 1.0, 29.31], [6.21, 4.56, 27.47], [2.83, 2.64, 27.47], [0.25, 1.9, 26.46], [3.63, 5.31, 26.46], [0.99, 6.24, 25.91], [4.37, 0.97, 25.91]], "relaxed_positions_A": [[6.43, 4.38, 7.82], [3.05, 2.8, 7.82], [4.12, 4.92, 7.21], [0.74, 2.27, 7.2], [6.75, 1.17, 9.33], [3.37, 6.02, 9.33], [4.19, 1.24, 9.43], [0.81, 5.95, 9.43], [6.74, 4.77, 11.52], [3.36, 2.42, 11.52], [4.19, 4.81, 11.45], [0.81, 2.37, 11.45], [0.0, 1.2, 13.54], [3.38, 5.99, 13.54], [4.22, 1.2, 13.54], [0.84, 5.99, 13.54], [0.0, 4.79, 15.62], [3.38, 2.4, 15.62], [4.22, 4.79, 15.62], [0.84, 2.4, 15.62], [0.0, 1.2, 17.69], [3.38, 5.99, 17.69], [4.22, 1.2, 17.69], [0.84, 5.99, 17.69], [6.72, 4.77, 19.72], [3.34, 2.42, 19.72], [4.19, 4.8, 19.79], [0.81, 2.39, 19.79], [6.74, 1.21, 21.91], [3.36, 5.98, 21.91], [4.21, 1.18, 21.74], [0.83, 6.01, 21.74], [6.69, 4.74, 23.72], [3.31, 2.46, 23.72], [4.17, 4.81, 24.01], [0.79, 2.39, 24.01], [6.1, 4.59, 48.82], [2.72, 2.62, 48.83], [0.19, 1.98, 47.72], [3.57, 5.23, 47.72], [0.93, 6.23, 47.25], [4.31, 0.98, 47.25], [4.4, 4.54, 45.11], [1.02, 2.66, 45.1], [3.63, 1.76, 44.42], [0.26, 5.45, 44.42], [2.86, 6.22, 43.57], [6.23, 0.98, 43.57], [6.24, 4.58, 41.63], [2.85, 2.63, 41.63], [0.23, 1.81, 40.83], [3.62, 5.4, 40.83], [1.0, 6.22, 40.02], [4.37, 0.98, 40.02], [4.38, 4.58, 38.08], [1.0, 2.63, 38.08], [3.62, 1.81, 37.27], [0.24, 5.4, 37.27], [2.86, 6.22, 36.46], [6.23, 0.98, 36.47], [6.24, 4.58, 34.53], [2.85, 2.63, 34.53], [0.23, 1.81, 33.73], [3.62, 5.4, 33.72], [1.0, 6.22, 32.91], [4.37, 0.98, 32.91], [4.38, 4.58, 30.98], [1.0, 2.63, 30.98], [3.62, 1.78, 30.19], [0.24, 5.43, 30.19], [2.87, 6.19, 29.32], [6.25, 1.01, 29.32], [6.22, 4.57, 27.48], [2.84, 2.64, 27.48], [0.26, 1.89, 26.47], [3.64, 5.31, 26.47], [0.99, 6.23, 25.9], [4.37, 0.97, 25.9]], "largest_force_eV_per_A": 0.021}, "run_times": ["structure search with the learned potential PET-MAD and D3 (78 atoms): 138 s on 16 vCPUs (AMD EPYC).", "r²SCAN+rVV10 potentials and edges of a bulk crystal in our DFT code, 2 runs (4 to 12 atoms): 5 to 6 s each on 16 vCPUs (AMD EPYC, Intel Xeon).", "HSE06 band edges of a bulk crystal in our DFT code, 2 runs (4 to 12 atoms): 18 to 23 s each on 16 vCPUs (AMD EPYC, Intel Xeon).", "r²SCAN+rVV10 relaxation of a slab in our DFT code, 3 runs (36 to 78 atoms): 16 to 167 s each on 16 vCPUs (AMD EPYC).", "r²SCAN+rVV10 single point of a slab in our DFT code, 3 runs (36 to 78 atoms): 34 to 149 s each on 16 vCPUs (AMD EPYC, Intel Xeon)."]}